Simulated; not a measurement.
{"series": "Adsorption of H2S on wurtzite ZnO(10-10)", "what_changes": "how the surface is ended", "about": "These values are gathered from the members' own records, and the series may have further members that aren't given here. A pair of members is compared in the methods that have both. The methods disagree on it if two put it in opposite orders, each by more than any stated margin, and it's otherwise too close to tell if one is within that margin. Signs are counted likewise. A percentage is null where the mean size is within the margin. Agreement between methods doesn't show that they're right.", "quantities": [{"quantity": "adsorption energy, in eV", "methods_and_checks": ["Plane-wave PAW DFT, with one adsorbate in a periodic slab's cell. A learned potential proposed the poses, r²SCAN+rVV10 relaxed the best, and the other functionals took its lowest structure, which they relaxed again on metals and left as it was elsewhere, so another form may be lower in them. Each value is for the lowest structure found in which the adsorbate stays whole, counted from the clean slab and the free adsorbate, and is negative for binding. A member that reacted in every start, or in effect in its lowest structure, is missing. Reactions weren't searched for and no barrier was calculated, so a member with no remark on a lower product may be only metastable too. Members can also differ in their cell, as each one's coverage shows, and unlike surfaces in their slab's thickness and in how fully they're ended."], "members": [{"member": "fluorinated wurtzite ZnO(10-10), with 11.9 F per nm²", "note": "0.7 per nm²; S bonded to the surface's Zn at 2.36 Å, hydrogen-bonded, with 1 Zn–O bond of the slab opened; counted from a metastable form of the clean slab; its class is unchecked against measurements", "r²SCAN+rVV10": -0.85, "rev-vdW-DF2": -0.83, "RPBE-D3": -0.8, "HSE06-D3": -0.82, "ωB97M-V": -0.77}, {"member": "hydroxylated wurtzite ZnO(10-10), with 3.0 terminal OH, 3.0 bridging OH and 3.0 H₂O per nm²", "note": "0.7 per nm²; hydrogen-bonded; the search also met a lower product of a reaction, at -0.69 eV in r²SCAN+rVV10; its class is unchecked against measurements", "r²SCAN+rVV10": -0.4, "rev-vdW-DF2": -0.32, "RPBE-D3": -0.41, "HSE06-D3": -0.39, "ωB97M-V": -0.34}], "agreement": {"margin": 0.05, "all methods": {"on_each_member's_sign": {"agree": 2, "disagree": 0}, "on_each_pair's_order": {"agree": 1, "disagree": 0}}, "rev-vdW-DF2 against r²SCAN+rVV10": {"on_each_member's_sign": {"agree": 2, "disagree": 0}, "on_each_pair's_order": {"agree": 1, "disagree": 0}, "mean_difference": 0.05, "mean_absolute_difference_as_percent_of_the_mean_size": 8.0, "mean_absolute_difference_in_changes_between_members_as_percent_of_their_mean_size": 13.3}, "RPBE-D3 against r²SCAN+rVV10": {"on_each_member's_sign": {"agree": 2, "disagree": 0}, "on_each_pair's_order": {"agree": 1, "disagree": 0}, "mean_difference": 0.02, "mean_absolute_difference_as_percent_of_the_mean_size": 4.8, "mean_absolute_difference_in_changes_between_members_as_percent_of_their_mean_size": 13.3}, "HSE06-D3 against r²SCAN+rVV10": {"on_each_member's_sign": {"agree": 2, "disagree": 0}, "on_each_pair's_order": {"agree": 1, "disagree": 0}, "mean_difference": 0.02, "mean_absolute_difference_as_percent_of_the_mean_size": 3.2, "mean_absolute_difference_in_changes_between_members_as_percent_of_their_mean_size": 4.4}, "ωB97M-V against r²SCAN+rVV10": {"on_each_member's_sign": {"agree": 2, "disagree": 0}, "on_each_pair's_order": {"agree": 1, "disagree": 0}, "mean_difference": 0.07, "mean_absolute_difference_as_percent_of_the_mean_size": 11.2, "mean_absolute_difference_in_changes_between_members_as_percent_of_their_mean_size": 4.4}}}]}